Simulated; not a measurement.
{"formula": "Ag4ZnIn7", "space_group": "P-3m1", "property": "plasma frequency and Fermi velocity", "method": {"name": "r²SCAN", "program": "The DFT code and BoltzTraP2 26.3.1", "known_error": "In our tests on 28 metals, its plasma frequencies missed the measured ones by 13% in the median and were mostly too high, most of all in the magnets Fe and FeSn, at 1.7 and 2.6 times the measured."}, "notes": ["BoltzTraP2 interpolated the bands from 14826 irreducible k-points. The sums over the Fermi surface are at 300 K, without spin–orbit coupling. The plasma frequency is Drude's, unscreened. All electrons are taken to have one mean free path λ, which isn't calculated. Correlations that make electrons heavier are left out."], "structure": {"cell": {"a": 3.321, "c": 27.072}, "sites": [["Ag", "2d", "1/3", "2/3", 0.161], ["Ag", "2d", "1/3", "2/3", 0.4177], ["Zn", "1a", 0, 0, 0], ["In", "1b", 0, 0, 0.5], ["In", "2c", 0, 0, 0.2422], ["In", "2d", "1/3", "2/3", 0.6638], ["In", "2d", "1/3", "2/3", 0.9206]], "relaxed_in": "r²SCAN", "starting_structure": "a guess, made by putting other elements into a known structure and scaling its cell"}, "values": {"plasma_frequency_eV": 7.21, "rms_fermi_velocity_1e5_m_per_s": 11.4, "resistivity_times_mean_free_path_1e-16_ohm_m2": 11.3, "lowest_plasma_frequency_eV": 5.79, "highest_plasma_frequency_eV": 7.83, "resistivity_times_mean_free_path_along_best_axis_1e-16_ohm_m2": 9.76, "resistivity_times_mean_free_path_along_worst_axis_1e-16_ohm_m2": 16.5}, "ground_state": {"method": "r²SCAN", "program": "dft", "energy_above_hull_meV_per_atom": 82, "magnetic_order": "none"}, "notes_on_the_results": {"notes": ["The plasma frequency is 7.83 eV in the ab plane and 5.79 along c, with a root mean square of 7.21. On their own k-mesh, these sums have 0.33 states per eV and atom at the Fermi level.", "The resistivity times λ is 9.76 × 10⁻¹⁶ Ω m² in the ab plane and 16.5 along c, with a harmonic mean of 11.3."]}, "run_times": {"this_property": ["r²SCAN single point with band energies, 32 runs (12 atoms, 225 k-points): from 11 s (bands at 48 k-points) to 55 s (bands at 927 k-points) on 16 vCPUs (AMD EPYC), summing to 22 min.", "BoltzTraP2, band interpolation and Boltzmann transport, 4 runs (12 atoms): from 15 s (10 bands, 48 irreducible k-points) to 41 s (12 bands, 1,876 irreducible k-points) on 4 vCPUs (AMD EPYC), summing to 1.7 min.", "BoltzTraP2, band interpolation and Boltzmann transport, 2 runs (12 atoms, 12 bands): 91 s (4,256 irreducible k-points) and 18 min (14,826 irreducible k-points) on 32 vCPUs.", "Together these used 16 vCPU-hours."]}}